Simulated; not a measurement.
{"material": "Fm-3m NaH(100) on P3₁21 AlAsO₄(01-12)", "family": "junctions of semiconductors and insulators", "design": {"substrate": "AlAsO4", "film": "NaH", "fit": 1}, "method": "One abrupt interface between two stoichiometric slabs in vacuum, at 0 K, with the film strained to the substrate. Indices are on the axes of each space group's standard setting. Each crystal was relaxed beforehand in r²SCAN+rVV10 in VASP. The learned potential PET-MAD ranked its faces and endings, and with D3 chose the arrangement, and but for magnetic metals and some other magnets set the film's thinning and inner displacements and each slab's far face, which DFT holds as they are. r²SCAN+rVV10 in our DFT code (PAW, 480 eV, dipole correction) relaxed up to 6 Å on each side of the interface, and the same atoms of each slab alone, for up to three pairs of endings. The values are those of the pair with the highest work of separation less the cost of its two cuts, which is the potential's less what the bare slabs gain in DFT. That pair's bare substrate is then looked up in a table, made once beforehand, of the slabs that this library's calculations relaxed for the same cut of that face. The lowest in the same cell and on the same k-mesh is taken, unless one on another mesh, or in a smaller cell that tiles this one, is clearly lower. Any with more paired anions is passed over. The table's slab is run as it stands, in this cell and on this k-mesh, and here it's 0.44 J/m² lower than the search's own. So the work of separation, the substrate's bare levels and the dipole are that slab's. The bare film is the search's own, and may not be its lowest. The field that carries the joined cell's band edges to the interface is still fitted with the search's own slab. Band edges are those of the unstrained bulk crystals in HSE06, plus any spin–orbit shift, lined up by the atoms' potentials in each slab's middle, and followed to the interface along any field there. The spin–orbit shifts of AlAsO₄ are from r²SCAN in VASP.", "check_against_measurements": {"summary": "The valence offsets were compared with published measurements on 103 pairs, whatever face was measured, and the conduction offsets on 40, many of them derived from measured gaps. They were 0.91 and 0.93 eV off (root mean square). Half of the valence offsets were within 0.38 eV, but 19 missed by over 1 eV, and the worst by 3.9 eV. Sorted afterwards, those with a face that is said to be made neutral by a partly filled plane, or with a warning of a field, did no better than predicting no change, and those with a gap of over 6 eV were about 1.2 eV off. The work and the dipole are unchecked. About a fifth of the library was added after this comparison: most of its magnets, ordered alloys and semimetals, every crystal of over 24 atoms, and those with Pr, Nd or a noble gas.", "properties": {"valence offset": {"bar": "missed, with a mean error in a change of 0.92 eV, against a bar of 0.35 and 1.76 for predicting no change", "least_change_taken_as_resolved": "0.95 eV"}, "conduction offset": {"bar": "missed, with a mean error in a change of 0.70 eV, against a bar of 0.35 and 1.42 for predicting no change", "least_change_taken_as_resolved": "0.95 eV"}}}, "known_limit": "Our DFT code often warns that a k-mesh, which is shifted off Γ, lacks the crystal's symmetry. For 107 bulk crystals with that warning, the HSE06 gaps were within 0.1 eV of VASP's. Its effect on the slabs is untested.", "warnings": ["Nothing tests how far the two crystals would react in time, or whether this interface could be grown. Other faces, endings or oxygen contents can give very different values."], "caution": "Some of these results are doubtful; see the notes after them.", "substrate": {"formula": "AlAsO4", "space_group": "P3_121", "lattice_lengths_A": [4.959, 4.959, 11.207], "face": "(01-12)", "cells_in_the_ending": 1, "outer_planes_before_relaxing": "O₂, AlAsO₂ at 0.9 Å, AlAsO₄ at 1.4 Å, AlAsO₂ at 1.8 Å", "on_the_relaxed_bare_face": "each element's outermost atom lies at a depth of 0.0 Å for O, 1.1 Å for As and 1.1 Å for Al", "hse06_gap_eV": 6.23, "r2scan_rvv10_gap_without_spin_orbit_coupling_eV": 4.91, "spin_orbit_coupling_included": true, "bare_ionisation_energy_eV": 9.4, "bare_electron_affinity_eV": 3.17}, "film": {"formula": "NaH", "space_group": "Fm-3m", "lattice_lengths_A": [4.759, 4.759, 4.759], "face": "(100)", "cells_in_the_ending": 1, "outer_planes_before_relaxing": "NaH, NaH at 2.4 Å", "on_the_relaxed_bare_face": "each element's outermost atom lies at a depth of 0.0 Å for H and 0.0 Å for Na", "note": "The lattice lengths are the unstrained crystal's, and the bare levels the strained film's.", "hse06_gap_eV": 4.9, "r2scan_rvv10_gap_without_spin_orbit_coupling_eV": 4.4, "spin_orbit_coupling_included": false, "bare_ionisation_energy_eV": 5.02, "bare_electron_affinity_eV": 0.12}, "fit": "6 cells of NaH(100) on 1 of AlAsO₄(01-12), with [001] along [2-1-10], in 70.0 Å² and 204 atoms; the film is strained by +4.2% and −1.1% in the plane and −0.3% along its normal", "values": {"valence_offset_eV": 2.57, "conduction_offset_eV": 1.23, "work_of_separation_J_per_m2": 1.23, "shortest_distance_across_A": 1.03, "interface_dipole_eV": -1.81, "alignment": "staggered (type II), with the lower conduction edge in AlAsO₄ and the higher valence edge in NaH"}, "standard_errors": {}, "definitions": {"valence_offset_eV": "The film's valence edge less the substrate's.", "conduction_offset_eV": "The film's conduction edge less the substrate's.", "work_of_separation_J_per_m2": "The energy to part the interface into two relaxed slabs, with the film still strained.", "shortest_distance_across_A": "The shortest distance between an atom of the substrate and one of the film.", "interface_dipole_eV": "How far joining raises the film's levels against the substrate's, from where a common vacuum level puts them."}, "search": ["the learned potential PET-MAD, with D3's dispersion, relaxed 32 placings, and has a work of separation of 1.81 J/m² for this one, against its own bare slabs", "AlAsO₄ ends, before relaxing and in one cell of its face, in O₂, AlAsO₂ at 0.9 Å, AlAsO₄ at 1.4 Å, AlAsO₂ at 1.8 Å", "NaH ends, before relaxing and in one cell of its face, in NaH, NaH at 2.4 Å"], "other_endings": [], "bonding": "shortest distance across 1.03 Å (H–O, the film's atom first); contacts within 1.17 times their covalent radii and 0.7 Å of both atoms' shortest: H–O 1.4 per nm² at 1.03 Å, H–Al 1.4 per nm² at 1.64 Å, Na–O 7.1 per nm² at 2.23–2.63 Å, Na–As 2.9 per nm² at 2.98–3.13 Å", "structure": {"cell_A": [[4.959, 0.0, 0.0], [0.0, 14.119, 0.0], [0.0, 0.0, 51.2]], "symbols": "O O O O Al As O O Al As O O As Al O O O O O O O O Al As O O Al As O O As Al O O O O O O O O Al As O O Al As O O As Al O O O O O O O O Al As O O Al As O O As Al O O O O O O O O Al As O O Al As O O As Al O O O O O O O O Al As O O Al As O O As Al O O O O Na H Na H Na H Na H Na H Na H Na H Na H Na H Na H Na H Na H Na H Na H Na H Na H Na H Na H Na H Na H Na H Na H Na H Na H Na H Na H Na H Na H Na H Na H Na H Na H Na H Na H Na H Na H Na H Na H Na H Na H Na H Na H Na H Na H Na H Na H Na H Na H", "substrate_atoms": 108, "positions_from_the_learned_potential_A": [[2.09, 3.02, 7.12], [3.46, 9.32, 6.66], [4.76, 0.7, 7.56], [1.51, 7.55, 7.58], [1.63, 11.78, 8.84], [3.17, 4.16, 7.96], [4.28, 5.43, 7.55], [2.53, 13.11, 8.11], [0.73, 2.21, 8.04], [2.61, 8.8, 7.93], [1.95, 4.91, 8.82], [0.01, 12.18, 8.42], [4.09, 13.6, 8.52], [0.78, 6.21, 8.41], [1.78, 10.09, 8.75], [4.28, 3.1, 8.66], [3.57, 8.3, 9.28], [1.46, 1.61, 9.51], [3.97, 13.97, 10.17], [0.97, 6.86, 10.07], [1.8, 12.07, 10.81], [4.24, 5.04, 10.98], [3.61, 8.93, 10.89], [1.12, 1.99, 11.11], [1.93, 3.4, 11.49], [4.55, 10.47, 11.22], [2.82, 13.52, 11.41], [0.22, 6.35, 11.45], [4.49, 2.2, 11.55], [2.07, 9.42, 11.61], [1.11, 10.76, 11.84], [3.6, 3.69, 11.84], [4.24, 7.65, 11.91], [1.72, 0.65, 11.93], [1.24, 5.97, 12.75], [3.72, 13.05, 12.82], [1.24, 11.16, 13.47], [3.72, 4.12, 13.54], [4.2, 9.44, 14.36], [1.76, 2.45, 14.38], [1.12, 6.4, 14.44], [3.59, 13.46, 14.45], [4.44, 0.77, 14.75], [2.0, 7.89, 14.77], [0.24, 10.8, 14.85], [2.73, 3.74, 14.85], [2.0, 13.72, 14.93], [4.44, 6.72, 14.95], [3.59, 8.15, 15.24], [1.12, 1.08, 15.25], [1.76, 5.04, 15.32], [4.2, 12.16, 15.33], [3.72, 3.36, 16.16], [1.24, 10.44, 16.23], [3.72, 8.55, 16.88], [1.24, 1.51, 16.95], [1.72, 6.83, 17.77], [4.24, 13.95, 17.79], [3.6, 3.79, 17.85], [1.11, 10.84, 17.86], [1.96, 12.27, 18.16], [4.48, 5.27, 18.18], [2.72, 8.19, 18.26], [0.25, 1.13, 18.26], [4.48, 11.1, 18.33], [1.96, 4.1, 18.36], [1.11, 5.53, 18.65], [3.6, 12.59, 18.66], [4.24, 2.42, 18.73], [1.72, 9.55, 18.74], [1.24, 0.75, 19.57], [3.72, 7.83, 19.64], [1.24, 5.94, 20.28], [3.72, 13.02, 20.36], [4.14, 4.21, 21.24], [1.79, 11.37, 21.16], [1.1, 1.17, 21.25], [3.58, 8.24, 21.25], [4.42, 9.67, 21.55], [1.96, 2.65, 21.67], [0.19, 5.59, 21.62], [2.74, 12.66, 21.67], [1.99, 8.49, 21.74], [4.42, 1.48, 21.77], [3.57, 2.89, 22.08], [1.12, 10.0, 21.96], [1.76, 13.94, 22.14], [4.18, 6.95, 22.16], [3.7, 12.31, 23.01], [1.18, 5.2, 23.04], [3.7, 3.25, 23.73], [1.23, 10.46, 23.64], [1.66, 1.51, 24.94], [4.28, 8.74, 24.57], [3.57, 12.66, 24.72], [1.03, 5.56, 24.65], [1.86, 6.98, 25.04], [4.42, 14.07, 25.36], [2.74, 2.86, 25.12], [0.38, 10.0, 25.0], [4.41, 5.86, 25.18], [1.91, 12.9, 25.27], [1.11, 0.19, 25.94], [3.53, 7.4, 25.35], [4.31, 11.25, 25.56], [1.68, 4.28, 25.54], [1.41, 9.59, 26.23], [3.67, 2.88, 26.63], [0.76, 10.0, 44.52], [3.23, 10.0, 44.54], [3.24, 10.01, 42.16], [0.75, 10.01, 42.16], [0.76, 10.0, 39.8], [0.76, 7.65, 39.8], [3.23, 10.0, 37.42], [0.76, 10.0, 37.42], [0.76, 10.0, 35.05], [0.76, 12.35, 35.05], [3.23, 10.0, 32.68], [0.76, 10.0, 32.68], [0.74, 10.0, 30.4], [3.04, 9.94, 30.48], [3.21, 10.22, 27.43], [0.07, 9.8, 28.46], [0.76, 0.59, 44.52], [3.23, 0.59, 44.54], [3.24, 0.59, 42.16], [0.75, 0.59, 42.16], [0.76, 0.59, 39.8], [0.76, 12.35, 39.8], [3.23, 0.59, 37.42], [0.76, 0.59, 37.42], [0.76, 0.59, 35.05], [0.76, 2.94, 35.05], [3.23, 0.59, 32.68], [0.76, 0.59, 32.68], [0.9, 0.64, 30.22], [3.38, 0.55, 30.33], [3.45, 0.33, 27.68], [2.26, 2.13, 28.39], [3.23, 12.35, 44.52], [0.75, 12.35, 44.54], [0.77, 12.36, 42.16], [3.23, 12.36, 42.16], [3.23, 12.35, 39.8], [3.23, 10.0, 39.8], [0.76, 12.35, 37.42], [3.23, 12.35, 37.42], [3.23, 12.35, 35.05], [3.23, 0.59, 35.05], [0.76, 12.35, 32.68], [3.23, 12.35, 32.68], [3.27, 12.27, 30.24], [0.76, 12.42, 30.29], [0.76, 11.77, 27.59], [3.11, 12.34, 28.07], [0.76, 5.29, 44.52], [3.23, 5.29, 44.54], [3.24, 5.3, 42.16], [0.75, 5.3, 42.16], [0.76, 5.29, 39.8], [0.76, 2.94, 39.8], [3.23, 5.29, 37.42], [0.76, 5.29, 37.42], [0.76, 5.29, 35.05], [0.76, 7.65, 35.05], [3.23, 5.29, 32.68], [0.76, 5.29, 32.68], [0.76, 5.32, 30.2], [3.23, 5.3, 30.12], [3.28, 5.2, 27.45], [0.81, 5.55, 27.99], [3.23, 2.94, 44.52], [0.75, 2.94, 44.54], [0.77, 2.95, 42.16], [3.23, 2.95, 42.16], [3.23, 2.94, 39.8], [3.23, 0.59, 39.8], [0.76, 2.94, 37.42], [3.23, 2.94, 37.42], [3.23, 2.94, 35.05], [3.23, 5.29, 35.05], [0.76, 2.94, 32.68], [3.23, 2.94, 32.68], [3.18, 2.89, 30.29], [0.58, 2.99, 30.37], [0.72, 3.33, 27.5], [3.07, 2.59, 27.42], [3.23, 7.65, 44.52], [0.75, 7.65, 44.54], [0.77, 7.65, 42.16], [3.23, 7.65, 42.16], [3.23, 7.65, 39.8], [3.23, 5.29, 39.8], [0.76, 7.65, 37.42], [3.23, 7.65, 37.42], [3.23, 7.65, 35.05], [3.23, 10.0, 35.05], [0.76, 7.65, 32.68], [3.23, 7.65, 32.68], [3.3, 7.71, 30.34], [0.78, 7.61, 30.37], [0.83, 7.88, 27.71], [3.53, 7.62, 27.0]], "relaxed_positions_A": [[2.09, 3.02, 7.12], [3.46, 9.32, 6.66], [4.76, 0.7, 7.56], [1.51, 7.55, 7.58], [1.63, 11.78, 8.84], [3.17, 4.16, 7.96], [4.28, 5.43, 7.55], [2.53, 13.11, 8.11], [0.73, 2.21, 8.04], [2.61, 8.8, 7.93], [1.95, 4.91, 8.82], [0.01, 12.18, 8.42], [4.09, 13.6, 8.52], [0.78, 6.21, 8.41], [1.78, 10.09, 8.75], [4.28, 3.1, 8.66], [3.57, 8.3, 9.28], [1.46, 1.61, 9.51], [3.97, 13.97, 10.17], [0.97, 6.86, 10.07], [1.8, 12.07, 10.81], [4.24, 5.04, 10.98], [3.61, 8.93, 10.89], [1.12, 1.99, 11.11], [1.93, 3.4, 11.49], [4.55, 10.47, 11.22], [2.82, 13.52, 11.41], [0.22, 6.35, 11.45], [4.49, 2.2, 11.55], [2.07, 9.42, 11.61], [1.11, 10.76, 11.84], [3.6, 3.69, 11.84], [4.24, 7.65, 11.91], [1.72, 0.65, 11.93], [1.24, 5.97, 12.75], [3.72, 13.05, 12.82], [1.24, 11.16, 13.47], [3.72, 4.12, 13.54], [4.2, 9.44, 14.36], [1.76, 2.45, 14.38], [1.12, 6.4, 14.44], [3.59, 13.46, 14.45], [4.44, 0.77, 14.75], [2.0, 7.89, 14.77], [0.24, 10.8, 14.85], [2.73, 3.74, 14.85], [2.0, 13.72, 14.93], [4.44, 6.72, 14.95], [3.59, 8.15, 15.24], [1.12, 1.08, 15.25], [1.76, 5.04, 15.32], [4.2, 12.16, 15.33], [3.72, 3.36, 16.16], [1.24, 10.44, 16.23], [3.72, 8.55, 16.88], [1.24, 1.51, 16.95], [1.72, 6.83, 17.77], [4.24, 13.95, 17.79], [3.6, 3.79, 17.85], [1.11, 10.84, 17.86], [1.96, 12.27, 18.16], [4.48, 5.27, 18.18], [2.72, 8.19, 18.26], [0.25, 1.13, 18.26], [4.48, 11.1, 18.33], [1.96, 4.1, 18.36], [1.11, 5.53, 18.65], [3.6, 12.59, 18.66], [4.24, 2.42, 18.73], [1.72, 9.55, 18.74], [1.24, 0.75, 19.57], [3.72, 7.83, 19.64], [1.24, 5.94, 20.28], [3.72, 13.02, 20.36], [4.15, 4.21, 21.16], [1.8, 11.34, 21.18], [1.11, 1.16, 21.27], [3.6, 8.24, 21.26], [4.45, 9.65, 21.54], [1.98, 2.65, 21.58], [0.2, 5.56, 21.63], [2.75, 12.64, 21.67], [2.02, 8.49, 21.74], [4.42, 1.49, 21.74], [3.57, 2.91, 22.04], [1.13, 9.98, 22.03], [1.76, 13.91, 22.12], [4.2, 6.94, 22.14], [3.72, 12.27, 22.99], [1.18, 5.13, 23.02], [3.69, 3.31, 23.66], [1.22, 10.43, 23.72], [1.66, 1.54, 24.67], [4.23, 8.76, 24.63], [3.59, 12.69, 24.7], [1.09, 5.55, 24.63], [1.94, 6.97, 24.89], [4.47, 14.1, 25.21], [2.75, 2.84, 25.05], [0.35, 9.99, 25.08], [4.48, 5.86, 25.17], [1.93, 12.95, 25.2], [1.13, 0.29, 25.77], [3.56, 7.36, 25.4], [4.31, 11.29, 25.59], [1.73, 4.29, 25.54], [1.35, 9.55, 26.31], [3.69, 2.61, 26.51], [0.47, 10.28, 44.75], [2.94, 10.28, 44.77], [2.96, 10.29, 42.39], [0.47, 10.29, 42.39], [0.47, 10.28, 40.03], [0.47, 7.93, 40.03], [2.95, 10.28, 37.66], [0.47, 10.28, 37.66], [0.47, 10.28, 35.28], [0.47, 12.63, 35.28], [2.95, 10.28, 32.91], [0.47, 10.28, 32.91], [0.43, 10.28, 30.58], [2.82, 10.24, 30.64], [3.03, 10.47, 27.44], [-0.08, 10.12, 28.52], [0.47, 0.87, 44.75], [2.94, 0.87, 44.77], [2.96, 0.87, 42.39], [0.47, 0.87, 42.39], [0.47, 0.87, 40.03], [0.47, 12.63, 40.03], [2.95, 0.87, 37.66], [0.47, 0.87, 37.66], [0.47, 0.87, 35.28], [0.47, 3.22, 35.28], [2.95, 0.87, 32.91], [0.47, 0.87, 32.91], [0.52, 0.86, 30.6], [3.0, 0.86, 30.36], [3.26, 0.68, 27.82], [2.58, 3.37, 28.39], [2.95, 12.63, 44.75], [0.47, 12.63, 44.77], [0.48, 12.64, 42.39], [2.95, 12.64, 42.39], [2.95, 12.63, 40.03], [2.95, 10.28, 40.03], [0.47, 12.63, 37.66], [2.95, 12.63, 37.66], [2.95, 12.63, 35.28], [2.95, 0.87, 35.28], [0.47, 12.63, 32.91], [2.95, 12.63, 32.91], [2.96, 12.55, 30.39], [0.48, 12.7, 30.42], [0.52, 12.1, 27.8], [2.98, 12.63, 28.12], [0.47, 5.57, 44.75], [2.94, 5.57, 44.77], [2.96, 5.58, 42.39], [0.47, 5.58, 42.39], [0.47, 5.57, 40.03], [0.47, 3.22, 40.03], [2.95, 5.57, 37.66], [0.47, 5.57, 37.66], [0.47, 5.57, 35.28], [0.47, 7.93, 35.28], [2.95, 5.57, 32.91], [0.47, 5.57, 32.91], [0.5, 5.57, 30.45], [2.99, 5.67, 30.44], [2.98, 5.53, 28.07], [0.57, 5.79, 28.15], [2.95, 3.22, 44.75], [0.47, 3.22, 44.77], [0.48, 3.23, 42.39], [2.95, 3.23, 42.39], [2.95, 3.22, 40.03], [2.95, 0.87, 40.03], [0.47, 3.22, 37.66], [2.95, 3.22, 37.66], [2.95, 3.22, 35.28], [2.95, 5.57, 35.28], [0.47, 3.22, 32.91], [2.95, 3.22, 32.91], [2.94, 3.21, 30.51], [0.41, 3.18, 30.52], [0.55, 3.62, 27.49], [3.18, 2.99, 27.32], [2.95, 7.93, 44.75], [0.47, 7.93, 44.77], [0.48, 7.93, 42.39], [2.95, 7.93, 42.39], [2.95, 7.93, 40.03], [2.95, 5.57, 40.03], [0.47, 7.93, 37.66], [2.95, 7.93, 37.66], [2.95, 7.93, 35.28], [2.95, 10.28, 35.28], [0.47, 7.93, 32.91], [2.95, 7.93, 32.91], [2.99, 8.0, 30.65], [0.51, 7.9, 30.52], [0.59, 8.11, 28.0], [3.47, 7.58, 27.03]], "largest_force_eV_per_A": 0.023}, "notes_on_the_results": {"warnings": ["Alone, the slab of AlAsO₄ has states deep in its gap, as a face that isn't fully reconstructed does. Its bare levels, the dipole and the work may therefore be far from a real surface's, and so may the line-up where the crystals hardly bond.", "The joined cell has rearranged, moving an atom of H in NaH by 3.3 Å, and another search could end elsewhere.", "Alone, the slab of AlAsO₄ has rearranged, moving an atom of O by 2.2 Å. Its bare levels are that slab's, and the work is measured against it.", "The method joins the film to the table's slab again only where under 0.5 J/m² of work is left, so this joined cell is the search's own, and may not be the lowest. A lower one would have a higher work, and could have another line-up and dipole.", "The comparison with measurements had each search's own bare slabs and joined cell, so it doesn't test a work that is found this way."]}, "run_times": ["structure search with the learned potential PET-MAD and D3 (204 atoms): 705 s on 16 vCPUs (Intel Xeon).", "r²SCAN+rVV10 potentials and edges of a bulk crystal in our DFT code, 2 runs (2 to 18 atoms): 5 to 13 s each on 16 vCPUs (AMD EPYC, Intel Xeon).", "HSE06 band edges of a bulk crystal in our DFT code, 2 runs (2 to 18 atoms): 4 to 14 s each on 16 vCPUs (AMD EPYC).", "r²SCAN+rVV10 relaxation of a slab in our DFT code, 4 runs (96 to 204 atoms): 28 to 2,520 s each on 16 vCPUs (AMD EPYC, Intel Xeon).", "r²SCAN+rVV10 single point of a slab in our DFT code, 3 runs (96 to 204 atoms): 64 to 149 s each on 16 vCPUs (Intel Xeon).", "r²SCAN+rVV10 single point of the table's slab in our DFT code (108 atoms): 203 s on 16 vCPUs (Intel Xeon).", "HSE06 band edges of AlAsO₄, at listed points and over the zone, in our DFT code (18 atoms): 19 s on 16 vCPUs (AMD EPYC).", "HSE06 band edges of NaH, at listed points and over the zone, in our DFT code (2 atoms): 7 s on 16 vCPUs (AMD EPYC)."]}